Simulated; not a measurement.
{"property": "local vibrational modes of a defect", "host": "4H-SiC", "formula": "SiC", "defect": "an interstitial H paired with an interstitial O", "symbol": "H_i–O_i", "charge": "-1", "space_group_of_the_host": "P6_3mc", "series": ["Local modes of an interstitial H paired with another defect, in 4H-SiC", "Local modes of H_i–O_i in 4H-SiC, by charge", "Local modes of H_i–O_i(-1) across hosts"], "method": "Every value is calculated by DFT, and not measured, in the plane-wave PAW program VASP 6.6.1, and is in the meta-GGA r²SCAN unless it's under another method's name. The cell has 96 sites, on the lattice of r²SCAN in our DFT code, with one mean-value k-point, a cutoff of 500 eV and the PAW files C_GW_new, H_GW, O_GW_new and Si. Its charge has a uniform background, and its forces no correction for that. Each run began with a rough one in PBEsol, from neutral atoms, whose mismatch in charge can set off a BRMIX warning there. The form and spin that it starts from were the lowest at this charge in HSE06, in a search of many sites, shapes and spins in our DFT code, on an earlier build, in which this charge is stable for some Fermi levels. That leaves out states whose carrier spreads into the host's bands. Such a search misses a lower form in about 4% of cases. r²SCAN relaxed that start, and moved each light atom (H#2 and O#1) by ±0.02 Å along three axes. The other force constants began as the perfect supercell's in r²SCAN, with guessed springs for new bonds. Those that a local mode needs were then calculated, by further moves along it, until at least 95% of it lay along calculated moves. That analysis is by our own code. To compare methods, the screened hybrid HSE06 and the GGAs PBEsol and RPBE were each set to relax the defect in that cell, and to move it there along the highest of those modes, up to three (only the highest of a degenerate set), allowing for a small change in their shape. All keep that one lattice. Each method's own would change its values. There is no dispersion term, spin–orbit coupling, temperature or zero-point expansion of the lattice.", "lab_check": "For modes of H, r²SCAN passed a check against 43 measured lines, mostly stretches, in Si, Ge, III–V and II–VI compounds and oxides. Taking the anharmonic fundamental where one is given, it was 3.3% off on average and 12% at worst, and its changes between defects in one host were 15% off, with the right sign in all 61 that were over 3%. Ten of those stretches have only a harmonic value, which was 5% too high on average. With the same anharmonic shifts, HSE06 was about 4% off (mostly too high), PBEsol 6% (mostly too low) and RPBE 3%. For modes of heavier atoms, r²SCAN passed a check against 45 measured lines in semiconductors, with none in an oxide. It found no mode for one. Its harmonic values of the rest were 2.0% off on average and 9% at worst, and its changes between defects in one host were 8% off, with the right sign in 269 of the 270 that were over 3%. HSE06 was about 2% off, and PBEsol and RPBE 3 to 4% too low. Over both H and heavier atoms, 45 isotope shifts were 4.6% off. Most of the measured lines were read in abstracts, reviews and tables, and no mode in a gap of the host's bands was among them.", "known_error": "In 95 defects in oxides, nitrides and other crystals with wide gaps, a cell of about twice this size changed local modes by 0.5% on average and 2.6% at most, but for one that relaxed otherwise. A 2×2×2 k-mesh changed those of about 120 defects by 0.2% on average and 3% at most. Harder PAW files at 950 eV changed 115 defects' modes by 0.5% on average and 7% at most. Moving every atom changed three defects' by at most 0.2%. A mode near a band's edge can count as local in one cell and not in another, and one can be missed if it's weakly localised, above all in a gap, or if it lies mostly on a displaced neighbour. Under 1,000 cm⁻¹ HSE06's values, which come from its forces, are now and then rough. ", "definitions": "A local mode here lies outside the perfect crystal's phonon bands (over 1% above their top, or in a gap and 2.5% clear of them), and has at least 30% of its kinetic energy on the light atoms and their neighbours. The defect's other atoms may have modes of their own, which are given apart, and only where they were calculated and lie over 2% above the bands. The point group is that of the atoms within about 3 Å of the defect, to 0.05 Å. Modes that it makes degenerate are given as one, at their mean, since the cell's shape and its k-points can split them, and can lower the point group too. Wavenumbers are harmonic unless they're called anharmonic, and are for each element's commonest isotope. Whether a mode shows in infrared absorption or Raman scattering isn't calculated. A light atom's force constants and own wavenumbers are with every other atom held, along its three principal axes, and aren't lines of a spectrum. Its quartiles are those of the wavenumbers among which its kinetic energy along that axis is shared once all atoms move. Inside the host's bands these are rough, since they rest mostly on the perfect crystal's force constants, and are no sharp lines. A small v is a vacancy.", "notes": ["In the search r²SCAN preferred a somewhat different structure, so in r²SCAN this one may be metastable."], "structure_in_r²SCAN": {"shape": "One O lies between the sites, with 1 C at 1.41 Å and 1 Si at 1.63 Å. One H lies between the sites, with 3 Si at 1.51 to 1.83 Å. Those two atoms are 3.11 Å apart. Of the host's other atoms, these have drawn apart: Si–C from 1.89 to 2.85 Å.", "point_group": "Cs", "atoms_Å": {"O#1": "0.000 0.000 0.000", "H#2": "-2.645 -1.546 0.514", "C#3": "0.916 0.508 -0.940", "Si#4": "-1.405 -0.827 0.042", "Si#5": "-2.527 -3.231 -0.161", "Si#6": "-4.056 -0.595 -0.162"}, "largest_force_left_eV/Å": 0.003}, "electrons_in_r²SCAN": {"net_spin_μB": 0, "least_gap_within_one_spin_at_the_k_point_eV": 2.95, "energies_of_other_net_spins_above_it_unrelaxed_eV": {"2 μB": 3.03}}, "top_of_the_host's_phonon_bands_in_r²SCAN": "956 cm⁻¹, from the force constants of a perfect cell of 160 sites. Those lack the long-range field of the longest longitudinal optical waves, which may lie higher, or in a gap. Without that field a gap among the optical bands can also close, and a mode in it then isn't listed.", "local_modes": [{"r²SCAN_wavenumber_cm⁻¹": 2139, "degeneracy": 1, "lies": "124% above the host's phonon bands", "motion": "It mainly stretches Si#4–H#2.", "shares_of_its_kinetic_energy": {"H#2": 0.98}, "moves_for_a_longest_of_1": {"H#2": "-0.83 -0.48 0.28"}, "changes_of_bonds_with_those_moves": {"H#2–Si#4": 1.02, "H#2–Si#5": -0.29, "H#2–Si#6": -0.29}, "direction_of_H#2's_move": "74° from the c axis", "isotopes_in_r²SCAN": [{"change": "D in place of H at H#2", "wavenumber_cm⁻¹": 1532, "shift_cm⁻¹": -606.6, "ratio_of_H's_to_D's": 1.396}], "by_method_cm⁻¹": {"r²SCAN": 2139, "HSE06": 2139, "PBEsol": 2046, "RPBE": 2083}, "methods'_range_as_%_of_their_mean": 4.5}, {"r²SCAN_wavenumber_cm⁻¹": 1451, "degeneracy": 1, "lies": "52% above the host's phonon bands", "shares_of_its_kinetic_energy": {"H#2": 0.94}, "moves_for_a_longest_of_1": {"H#2": "-0.50 0.87 0.02"}, "changes_of_bonds_with_those_moves": {"H#2–Si#5": 0.84, "H#2–Si#6": -0.83}, "direction_of_H#2's_move": "89° from the c axis", "isotopes_in_r²SCAN": [{"change": "D in place of H at H#2", "wavenumber_cm⁻¹": 1071, "shift_cm⁻¹": -380.0, "ratio_of_H's_to_D's": 1.355}], "by_method_cm⁻¹": {"r²SCAN": 1451, "HSE06": 1461, "PBEsol": 1407, "RPBE": 1420}, "methods'_range_as_%_of_their_mean": 3.7}, {"r²SCAN_wavenumber_cm⁻¹": 1352, "degeneracy": 1, "lies": "41% above the host's phonon bands", "shares_of_its_kinetic_energy": {"H#2": 0.94}, "moves_for_a_longest_of_1": {"H#2": "0.25 0.13 0.96"}, "changes_of_bonds_with_those_moves": {"H#2–Si#5": 0.46, "H#2–Si#6": 0.49}, "direction_of_H#2's_move": "16° from the c axis", "isotopes_in_r²SCAN": [{"change": "D in place of H at H#2", "wavenumber_cm⁻¹": 1006, "shift_cm⁻¹": -345.6, "ratio_of_H's_to_D's": 1.344}], "by_method_cm⁻¹": {"r²SCAN": 1352, "HSE06": 1348, "PBEsol": 1287, "RPBE": 1305}, "methods'_range_as_%_of_their_mean": 4.9}, {"r²SCAN_wavenumber_cm⁻¹": 1238, "degeneracy": 1, "lies": "29% above the host's phonon bands", "motion": "O#1 moves to and fro between C#3 and Si#4, lengthening one distance as it shortens the other: an asymmetric stretch.", "shares_of_its_kinetic_energy": {"O#1": 0.61, "C#3": 0.33, "Si#4": 0.04}, "moves_for_a_longest_of_1": {"O#1": "-0.78 -0.45 0.43", "H#2": "0.07 0.05 -0.14", "C#3": "0.50 0.27 -0.62", "Si#4": "0.16 0.09 0.02"}, "changes_of_bonds_with_those_moves": {"O#1–C#3": 1.8, "O#1–Si#4": -1.09}, "direction_of_O#1's_move": "64° from the c axis", "isotopes_in_r²SCAN": [{"change": "¹⁸O in place of ¹⁶O at O#1", "wavenumber_cm⁻¹": 1195, "shift_cm⁻¹": -42.1}, {"change": "¹³C in place of ¹²C at C#3", "wavenumber_cm⁻¹": 1222, "shift_cm⁻¹": -15.2}]}], "light_atoms_in_r²SCAN": [{"atom": "H#2", "neighbours_Å": {"Si#4": 1.509, "Si#5": 1.819, "Si#6": 1.831}, "principal_axes": [{"axis": "-0.83 -0.48 0.28", "force_constant_eV/Å²": 16.6, "own_wavenumber_cm⁻¹": 2117, "quartiles_cm⁻¹": [2140, 2140, 2140]}, {"axis": "-0.50 0.87 0.01", "force_constant_eV/Å²": 7.46, "own_wavenumber_cm⁻¹": 1419, "quartiles_cm⁻¹": [1450, 1450, 1450]}, {"axis": "0.25 0.13 0.96", "force_constant_eV/Å²": 6.51, "own_wavenumber_cm⁻¹": 1325, "quartiles_cm⁻¹": [1350, 1350, 1350]}], "harmonic_zero_point_energy_saved_by_D_meV": 87}, {"atom": "O#1", "neighbours_Å": {"C#3": 1.407, "Si#4": 1.631}, "angle_between_them_°": 140, "principal_axes": [{"axis": "-0.80 -0.46 0.38", "force_constant_eV/Å²": 62.5, "own_wavenumber_cm⁻¹": 1031, "quartiles_cm⁻¹": [580, 1240, 1240]}, {"axis": "0.32 0.21 0.92", "force_constant_eV/Å²": 12.6, "own_wavenumber_cm⁻¹": 464, "quartiles_cm⁻¹": [290, 410, 460]}, {"axis": "-0.50 0.86 -0.02", "force_constant_eV/Å²": 1.64, "own_wavenumber_cm⁻¹": 167, "quartiles_cm⁻¹": [100, 100, 100]}]}], "bonds_by_method_Å": {"H#2–Si#4": {"r²SCAN": 1.509, "HSE06": 1.513, "PBEsol": 1.53, "RPBE": 1.52}, "O#1–C#3": {"r²SCAN": 1.407, "HSE06": 1.396, "PBEsol": 1.405, "RPBE": 1.416}}, "host_crystal": {"primitive_cell_Å": ["3.0779 0.0000 0.0000", "-1.5390 2.6655 0.0000", "0.0000 0.0000 10.0772"], "supercell_matrices": {"96 sites": [[4, 2, 0], [-2, 2, 0], [1, 2, 1]]}}, "run_times": ["r²SCAN relaxation, force constants and local modes, in VASP, in the small cell (98 atoms): 2,506 s on 16 vCPUs (Intel Xeon).", "HSE06 relaxation and displacements, in VASP, in the small cell (98 atoms): 1,318 s on 32 vCPUs (AMD EPYC).", "PBEsol relaxation and displacements, in VASP, in the small cell (98 atoms): 242 s on 16 vCPUs (Intel Xeon).", "RPBE relaxation and displacements, in VASP, in the small cell (98 atoms): 206 s on 16 vCPUs (Intel Xeon).", "r²SCAN single point at another spin, in VASP, in the small cell (98 atoms): 224 s on 16 vCPUs (AMD EPYC)."]}